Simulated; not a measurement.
{"series": "The 180° wall on (10-10), the zigzag inversion boundary IDB*, in GaN alloyed with Y, in arrangement 1", "what_changes": "the share of its Ga that is replaced", "about": "These values are gathered from the members' own records, and the series may have further members that aren't given here. A pair of members is compared in the methods that have both. The methods disagree on it if two put it in opposite orders, each by more than any stated margin, and it's otherwise too close to tell if one is within that margin. Signs are counted likewise. A percentage is null where the mean size is within the margin. Agreement between methods doesn't show that they're right.", "quantities": [{"quantity": "the wall's energy, in mJ/m²", "methods_and_checks": ["Plane-wave PAW DFT at 0 K in the DFT code. The structures are r²SCAN+rVV10's, and the other methods are single points on those, scaled to their own lattices. No directly measured wall energy was found to check these against."], "members": [{"member": "8.3%", "r²SCAN+rVV10": 261.0, "r²SCAN": 245.0, "PBEsol": 243.0, "LDA": 265.0, "HSE06": 234.0}, {"member": "16.7%", "r²SCAN+rVV10": 245.0, "r²SCAN": 230.0, "PBEsol": 225.0, "LDA": 245.0, "HSE06": 219.0}, {"member": "25.0%", "r²SCAN+rVV10": 172.0, "r²SCAN": 161.0, "PBEsol": 156.0, "LDA": 171.0, "HSE06": 151.0}, {"member": "33.3%", "r²SCAN+rVV10": 173.0, "r²SCAN": 161.0, "PBEsol": 154.0, "LDA": 170.0, "HSE06": 151.0}, {"member": "41.7%", "note": "As those two cells relaxed, 1 of their 108 rows moved by over a third of a reversal, so the walls aren't all flat.", "r²SCAN+rVV10": 156.0, "r²SCAN": 146.0, "PBEsol": 136.0, "LDA": 150.0, "HSE06": 137.0}], "agreement": {"margin": 10.0, "all methods": {"on_each_member's_sign": {"agree": 5, "disagree": 0}, "on_each_pair's_order": {"agree": 9, "disagree": 0, "too_close_to_tell": 1}}, "r²SCAN against r²SCAN+rVV10": {"on_each_member's_sign": {"agree": 5, "disagree": 0}, "on_each_pair's_order": {"agree": 9, "disagree": 0, "too_close_to_tell": 1}, "mean_difference": -12.8, "mean_absolute_difference_as_percent_of_the_mean_size": 6.4, "mean_absolute_difference_in_changes_between_members_as_percent_of_their_mean_size": 5.7}, "PBEsol against r²SCAN+rVV10": {"on_each_member's_sign": {"agree": 5, "disagree": 0}, "on_each_pair's_order": {"agree": 9, "disagree": 0, "too_close_to_tell": 1}, "mean_difference": -18.6, "mean_absolute_difference_as_percent_of_the_mean_size": 9.2, "mean_absolute_difference_in_changes_between_members_as_percent_of_their_mean_size": 3.5}, "LDA against r²SCAN+rVV10": {"on_each_member's_sign": {"agree": 5, "disagree": 0}, "on_each_pair's_order": {"agree": 9, "disagree": 0, "too_close_to_tell": 1}, "mean_difference": -1.2, "mean_absolute_difference_as_percent_of_the_mean_size": 1.4, "mean_absolute_difference_in_changes_between_members_as_percent_of_their_mean_size": 8.1}, "HSE06 against r²SCAN+rVV10": {"on_each_member's_sign": {"agree": 5, "disagree": 0}, "on_each_pair's_order": {"agree": 9, "disagree": 0, "too_close_to_tell": 1}, "mean_difference": -23.0, "mean_absolute_difference_as_percent_of_the_mean_size": 11.4, "mean_absolute_difference_in_changes_between_members_as_percent_of_their_mean_size": 7.4}}}, {"quantity": "the mean barrier to one step of the wall, in mJ/m²", "methods_and_checks": ["Plane-wave PAW DFT at 0 K in the DFT code. The structures are r²SCAN+rVV10's, and the other methods are single points on those, scaled to their own lattices. These barriers are for a periodic cell, and none has been checked against a measurement. In AlN eight defects' effects on one changed by 100% of their mean size, on average, in a cell of twice the area. The wall was held flat, so that all the rows of atoms in one plane reverse together. A wall that moves row by row meets lower barriers."], "members": [{"member": "8.3%", "r²SCAN+rVV10": 524.0, "r²SCAN": 519.0, "PBEsol": 494.0, "LDA": 526.0, "HSE06": 521.0}, {"member": "16.7%", "r²SCAN+rVV10": 467.0, "r²SCAN": 463.0, "PBEsol": 436.0, "LDA": 465.0, "HSE06": 464.0}, {"member": "25.0%", "r²SCAN+rVV10": 383.0, "r²SCAN": 378.0, "PBEsol": 353.0, "LDA": 379.0, "HSE06": 376.0}, {"member": "33.3%", "r²SCAN+rVV10": 318.0, "r²SCAN": 315.0, "PBEsol": 291.0, "LDA": 312.0, "HSE06": 316.0}, {"member": "41.7%", "note": "As those two cells relaxed, 1 of their 108 rows moved by over a third of a reversal, so the walls aren't all flat.", "r²SCAN+rVV10": 214.0, "r²SCAN": 213.0, "PBEsol": 198.0, "LDA": 213.0, "HSE06": 214.0}], "agreement": {"margin": 10.0, "all methods": {"on_each_member's_sign": {"agree": 5, "disagree": 0}, "on_each_pair's_order": {"agree": 10, "disagree": 0}}, "r²SCAN against r²SCAN+rVV10": {"on_each_member's_sign": {"agree": 5, "disagree": 0}, "on_each_pair's_order": {"agree": 10, "disagree": 0}, "mean_difference": -3.6, "mean_absolute_difference_as_percent_of_the_mean_size": 0.9, "mean_absolute_difference_in_changes_between_members_as_percent_of_their_mean_size": 1.3}, "PBEsol against r²SCAN+rVV10": {"on_each_member's_sign": {"agree": 5, "disagree": 0}, "on_each_pair's_order": {"agree": 10, "disagree": 0}, "mean_difference": -26.8, "mean_absolute_difference_as_percent_of_the_mean_size": 7.0, "mean_absolute_difference_in_changes_between_members_as_percent_of_their_mean_size": 4.3}, "LDA against r²SCAN+rVV10": {"on_each_member's_sign": {"agree": 5, "disagree": 0}, "on_each_pair's_order": {"agree": 10, "disagree": 0}, "mean_difference": -2.2, "mean_absolute_difference_as_percent_of_the_mean_size": 0.8, "mean_absolute_difference_in_changes_between_members_as_percent_of_their_mean_size": 2.5}, "HSE06 against r²SCAN+rVV10": {"on_each_member's_sign": {"agree": 5, "disagree": 0}, "on_each_pair's_order": {"agree": 10, "disagree": 0}, "mean_difference": -3.0, "mean_absolute_difference_as_percent_of_the_mean_size": 0.8, "mean_absolute_difference_in_changes_between_members_as_percent_of_their_mean_size": 2.0}}}]}